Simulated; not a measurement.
{"material": "P6₃/mmc MoS₂(0001) on P-3m1 MgO₂H₂(0001)", "family": "junctions of semiconductors and insulators", "design": {"substrate": "MgO2H2", "film": "MoS2", "fit": 1}, "method": "One abrupt interface between two stoichiometric slabs in vacuum, at 0 K, with the film strained to the substrate. Indices are on the axes of each space group's standard setting. Each crystal was relaxed beforehand in r²SCAN+rVV10 in VASP. The learned potential PET-MAD ranked its faces and endings, and with D3 chose the arrangement, and but for magnetic metals and some other magnets set the film's thinning and inner displacements and each slab's far face, which DFT holds as they are. r²SCAN+rVV10 in our DFT code (PAW, 480 eV, dipole correction) relaxed up to 6 Å on each side of the interface, and the same atoms of each slab alone, for up to three pairs of endings. The values are those of the pair with the highest work of separation less the cost of its two cuts, which is the potential's less what the bare slabs gain in DFT. Band edges are those of the unstrained bulk crystals in HSE06, plus any spin–orbit shift from r²SCAN in VASP, lined up by the atoms' potentials in each slab's middle, and followed to the interface along any field there.", "check_against_measurements": {"summary": "The valence offsets were compared with published measurements on 103 pairs, whatever face was measured, and the conduction offsets on 40, many of them derived from measured gaps. They were 0.91 and 0.93 eV off (root mean square). Half of the valence offsets were within 0.38 eV, but 19 missed by over 1 eV, and the worst by 3.9 eV. Sorted afterwards, those with a face that is said to be made neutral by a partly filled plane, or with a warning of a field, did no better than predicting no change, and those with a gap of over 6 eV were about 1.2 eV off. The work and the dipole are unchecked. About a fifth of the library was added after this comparison: most of its magnets, ordered alloys and semimetals, every crystal of over 24 atoms, and those with Pr, Nd or a noble gas.", "properties": {"valence offset": {"bar": "missed, with a mean error in a change of 0.92 eV, against a bar of 0.35 and 1.76 for predicting no change", "least_change_taken_as_resolved": "0.95 eV"}, "conduction offset": {"bar": "missed, with a mean error in a change of 0.70 eV, against a bar of 0.35 and 1.42 for predicting no change", "least_change_taken_as_resolved": "0.95 eV"}}}, "warnings": ["Nothing tests how far the two crystals would react in time, or whether this interface could be grown. Other faces, endings or oxygen contents can give very different values."], "caution": "Some of these results are doubtful; see the notes after them.", "substrate": {"formula": "MgO2H2", "space_group": "P-3m1", "lattice_lengths_A": [3.12, 3.12, 4.574], "face": "(0001)", "cells_in_the_ending": 1, "outer_planes_before_relaxing": "H, O at 1.0 Å, Mg at 2.0 Å", "on_the_relaxed_bare_face": "each element's outermost atom lies at a depth of 0.0 Å for H, 1.0 Å for O and 2.0 Å for Mg", "hse06_gap_eV": 6.54, "r2scan_rvv10_gap_without_spin_orbit_coupling_eV": 5.34, "spin_orbit_coupling_included": false, "bare_ionisation_energy_eV": 5.52, "bare_electron_affinity_eV": -1.02}, "film": {"formula": "MoS2", "space_group": "P6_3/mmc", "lattice_lengths_A": [3.175, 3.175, 12.402], "face": "(0001)", "cells_in_the_ending": 1, "outer_planes_before_relaxing": "S, Mo at 1.6 Å", "on_the_relaxed_bare_face": "each element's outermost atom lies at a depth of 0.0 Å for S and 1.6 Å for Mo", "note": "The lattice lengths are the unstrained crystal's, and the bare levels the strained film's.", "hse06_gap_eV": 1.45, "r2scan_rvv10_gap_without_spin_orbit_coupling_eV": 1.01, "spin_orbit_coupling_included": true, "bare_ionisation_energy_eV": 5.64, "bare_electron_affinity_eV": 4.2}, "fit": "1 cell of MoS₂(0001) on 1 of MgO₂H₂(0001), with [1-210] along [11-20], in 8.4 Å² and 32 atoms; the film is strained by −1.7% and −1.7% in the plane and +1.4% along its normal", "values": {"valence_offset_eV": 0.28, "conduction_offset_eV": -4.82, "work_of_separation_J_per_m2": 0.32, "shortest_distance_across_A": 2.79, "interface_dipole_eV": 0.4, "alignment": "straddling (type I), with the lower conduction edge in MoS₂ and the higher valence edge in MoS₂"}, "standard_errors": {}, "definitions": {"valence_offset_eV": "The film's valence edge less the substrate's.", "conduction_offset_eV": "The film's conduction edge less the substrate's.", "work_of_separation_J_per_m2": "The energy to part the interface into two relaxed slabs, with the film still strained.", "shortest_distance_across_A": "The shortest distance between an atom of the substrate and one of the film.", "interface_dipole_eV": "How far joining raises the film's levels against the substrate's, from where a common vacuum level puts them."}, "search": ["the learned potential PET-MAD, with D3's dispersion, relaxed 32 placings, and has a work of separation of 0.55 J/m² for this one", "MgO₂H₂ ends, before relaxing and in one cell of its face, in H, O at 1.0 Å, Mg at 2.0 Å", "MoS₂ ends, before relaxing and in one cell of its face, in S, Mo at 1.6 Å"], "other_endings": [], "bonding": "shortest distance across 2.79 Å (S–H, the film's atom first); contacts within 1.17 times their covalent radii and 0.7 Å of both atoms' shortest: none", "structure": {"cell_A": [[3.12, 0.0, 0.0], [-1.56, 2.702, 0.0], [0.0, 0.0, 56.0]], "symbols": "H O Mg O H H O Mg O H H O Mg O H H O Mg O H S Mo S S Mo S S Mo S S Mo S", "substrate_atoms": 20, "positions_from_the_learned_potential_A": [[1.57, 0.89, 7.16], [1.56, 0.9, 8.11], [-1.56, 2.7, 9.14], [0.01, 1.8, 10.18], [0.0, 1.8, 11.14], [1.56, 0.9, 11.76], [1.56, 0.9, 12.73], [0.0, 0.0, 13.76], [0.0, 1.8, 14.8], [0.0, 1.8, 15.77], [1.56, 0.9, 16.33], [1.56, 0.9, 17.3], [0.0, 0.0, 18.34], [0.0, 1.8, 19.38], [-0.0, 1.8, 20.34], [1.56, 0.9, 20.95], [1.56, 0.9, 21.91], [1.56, 2.7, 22.99], [0.0, 1.8, 23.97], [-0.01, 1.8, 24.93], [1.56, 2.7, 48.84], [0.0, 1.79, 47.27], [1.56, 2.7, 45.7], [0.0, 1.8, 42.65], [-1.56, 2.7, 41.08], [0.0, 1.8, 39.51], [0.01, 0.01, 36.37], [0.01, 1.81, 34.8], [0.01, 0.01, 33.23], [1.57, 0.91, 30.21], [0.01, 1.81, 28.63], [1.57, 0.91, 27.06]], "relaxed_positions_A": [[1.57, 0.89, 7.16], [1.56, 0.9, 8.11], [-1.56, 2.7, 9.14], [0.01, 1.8, 10.18], [0.0, 1.8, 11.14], [1.56, 0.9, 11.76], [1.56, 0.9, 12.73], [0.0, 0.0, 13.76], [0.0, 1.8, 14.8], [0.0, 1.8, 15.77], [1.56, 0.9, 16.33], [1.56, 0.9, 17.3], [0.0, 0.0, 18.34], [0.0, 1.8, 19.38], [-0.0, 1.8, 20.34], [1.56, 0.9, 20.94], [1.56, 0.9, 21.9], [1.56, 2.7, 22.94], [-0.0, 1.8, 23.97], [-0.0, 1.8, 24.93], [1.56, 2.69, 49.0], [0.0, 1.79, 47.43], [1.56, 2.69, 45.86], [0.01, 1.8, 42.81], [-1.55, 2.7, 41.24], [0.01, 1.79, 39.67], [0.01, 0.01, 36.53], [0.01, 1.81, 34.96], [0.01, 0.0, 33.38], [1.57, 0.91, 30.21], [0.01, 1.81, 28.64], [1.57, 0.91, 27.07]], "largest_force_eV_per_A": 0.016}, "notes_on_the_results": {"warnings": ["The joined cell has rearranged, moving an atom of S in MoS₂ by 1.8 Å, and another search could end elsewhere.", "Alone, the slab of MoS₂ has rearranged, moving an atom of S by 1.8 Å, much as in the joined cell. Its bare levels are that slab's, and the work is measured against it."]}, "run_times": ["structure search with the learned potential PET-MAD and D3 (32 atoms): 161 s on 16 vCPUs (Intel Xeon).", "r²SCAN+rVV10 potentials and edges of a bulk crystal in our DFT code, 2 runs (5 to 6 atoms): 3 to 5 s each on 16 vCPUs (AMD EPYC, Intel Xeon).", "HSE06 band edges of a bulk crystal in our DFT code, 2 runs (5 to 6 atoms): 6 to 7 s each on 16 vCPUs (AMD EPYC).", "r²SCAN+rVV10 relaxation of a slab in our DFT code, 3 runs (12 to 32 atoms): 18 to 112 s each on 16 vCPUs (AMD EPYC, Intel Xeon).", "r²SCAN+rVV10 single point of a slab in our DFT code, 3 runs (12 to 32 atoms): 6 to 24 s each on 16 vCPUs (AMD EPYC)."]}